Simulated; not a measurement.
{"material": "P4₂/mnm MoO₂(100) on P2₁/c TaON(100)", "family": "metals on semiconductors and insulators", "design": {"substrate": "TaON", "film": "MoO2 P4_2/mnm", "fit": 1}, "method": "One abrupt interface between two stoichiometric slabs in vacuum, at 0 K, with the film strained to the substrate. Indices are on the axes of each space group's standard setting. Each crystal was relaxed beforehand in r²SCAN+rVV10 in VASP. The learned potential PET-MAD ranked its faces and endings, and with D3 chose the arrangement, and but for magnetic metals and some other magnets set the film's thinning and inner displacements and each slab's far face, which DFT holds as they are. r²SCAN+rVV10 in our DFT code (PAW, 480 eV, dipole correction) relaxed up to 6 Å on each side of the interface, and the same atoms of each slab alone, for up to three pairs of endings. The values are those of the pair with the highest work of separation less the cost of its two cuts, which is the potential's less what the bare slabs gain in DFT. Band edges are those of the unstrained bulk crystals in HSE06, plus any spin–orbit shift from r²SCAN in VASP, lined up by the atoms' potentials in each slab's middle, and followed to the interface along any field there.", "check_against_measurements": {"summary": "The barriers were compared with published measurements on 249 pairs, whatever face was measured and with a pair's two barriers related by its measured gap, and were 0.45 eV off for electrons and 0.53 for holes (root mean square), with the largest misses on wide gaps. Their differences between two substrates under one metal beat predicting none, though for electrons only narrowly without the gaps of over 5 eV, but those between two metals on one substrate didn't: they were 0.44 eV off against 0.38, though 70% of those measured at 0.2 eV or more had the right sign. The works were compared with those of 62 pairs, mostly from liquid drops on ceramics or glass and then raised by 28% (the median by which the solid metals' calculated surface energies exceed their liquids' measured surface tensions), and were 0.76 J/m² too high on average, most of all on nitrides, SiC and diamond, and their differences were worse than predicting none (1.04 against 0.54 J/m²). The dipole is unchecked. Where two metals' barriers were calculated to differ by 0.65 eV or more, the measured difference was typically a third of that, so a ranking of metals is the calculation's, and may not hold in real contacts. The 25 electron barriers that were calculated at 0.6 eV or less, with 1.5 eV or more for holes, were 0.5 eV too low on average. About a fifth of the library was added after this comparison: most of its magnets, ordered alloys and semimetals, every crystal of over 24 atoms, and those with Pr, Nd or a noble gas. Eleven electron barriers with those metals, seven of them Cr's, were then 0.77 eV off, or 0.43 without Cr on BN, which was 2.2 eV too low. Three more were stopped unfinished.", "properties": {"electron barrier": {"bar": "missed, with an error in a change of substrate of 0.63 eV, against a bar of 0.40 and 1.31 for predicting no change", "least_change_taken_as_resolved": "0.65 eV"}, "hole barrier": {"bar": "missed, with an error in a change of substrate of 0.80 eV, against a bar of 0.40 and 1.71 for predicting no change", "least_change_taken_as_resolved": "0.8 eV"}}, "failed": {"a barrier's change between two metals on one substrate": "an error of 0.44 eV, against a bar of 0.40 and 0.38 for predicting no change", "work of separation": "an error in a change of 1.04 J/m², against a bar of 0.45 and 0.54 for predicting no change"}}, "known_limit": "Against measurements of liquid metals on crystals with a gap, this method's works of separation did worse than predicting no change. They are those of ideal, clean faces, and can be many times the measured ones, above all on diamond, SiC and nitrides.", "warnings": ["MoO₂ is taken to have no magnetic order, and so has no spin here, whether or not r²SCAN would give it a moment.", "Nothing tests how far the two crystals would react in time, or whether this interface could be grown. Other faces, endings or oxygen contents can give very different values."], "substrate": {"formula": "TaON", "space_group": "P2_1/c", "lattice_lengths_A": [4.957, 5.031, 5.174], "face": "(100)", "cells_in_the_ending": 1, "outer_planes_before_relaxing": "O₂, Ta₂ at 1.1 Å, N₂ at 1.9 Å, N₂ at 2.4 Å", "on_the_relaxed_bare_face": "each element's outermost atom lies at a depth of 0.0 Å for O, 1.1 Å for Ta and 1.7 Å for N", "hse06_gap_eV": 3.08, "r2scan_rvv10_gap_without_spin_orbit_coupling_eV": 2.31, "spin_orbit_coupling_included": true, "bare_ionisation_energy_eV": 7.83, "bare_electron_affinity_eV": 4.75}, "film": {"formula": "MoO2", "space_group": "P4_2/mnm", "lattice_lengths_A": [4.912, 4.912, 2.706], "face": "(100)", "cells_in_the_ending": 1, "outer_planes_before_relaxing": "O, Mo at 1.1 Å, O at 2.1 Å, O at 2.5 Å", "on_the_relaxed_bare_face": "each element's outermost atom lies at a depth of 0.0 Å for O and 1.4 Å for Mo", "note": "The lattice lengths are the unstrained crystal's, and the bare levels the strained film's.", "bare_work_function_eV": 6.37}, "fit": "2 cells of MoO₂(100) on 1 of TaON(100), with [010] along [010], in 26.0 Å² and 78 atoms; the film is strained by +2.4% and −4.4% in the plane and −0.1% along its normal", "values": {"electron_barrier_eV": 1.13, "hole_barrier_eV": 1.95, "work_of_separation_J_per_m2": 3.07, "shortest_distance_across_A": 2.02, "interface_dipole_eV": 0.49}, "standard_errors": {}, "definitions": {"electron_barrier_eV": "The substrate's conduction edge less the Fermi level.", "hole_barrier_eV": "The Fermi level less the substrate's valence edge.", "work_of_separation_J_per_m2": "The energy to part the interface into two relaxed slabs, with the film still strained.", "shortest_distance_across_A": "The shortest distance between an atom of the substrate and one of the film.", "interface_dipole_eV": "How far joining raises the film's levels against the substrate's, from where a common vacuum level puts them."}, "search": ["the learned potential PET-MAD, with D3's dispersion, relaxed 32 placings, and has a work of separation of 2.65 J/m² for this one", "TaON ends, before relaxing and in one cell of its face, in O₂, Ta₂ at 1.1 Å, N₂ at 1.9 Å, N₂ at 2.4 Å", "MoO₂ ends, before relaxing and in one cell of its face, in O, Mo at 1.1 Å, O at 2.1 Å, O at 2.5 Å"], "other_endings": [], "bonding": "shortest distance across 2.02 Å (Mo–O, the film's atom first); contacts within 1.17 times their covalent radii and 0.7 Å of both atoms' shortest: Mo–O 7.7 per nm² at 2.02–2.05 Å, O–Ta 7.7 per nm² at 2.06–2.10 Å", "structure": {"cell_A": [[5.031, 0.0, 0.0], [0.0, 5.174, 0.0], [0.0, 0.0, 44.8]], "symbols": "O O Ta Ta N N N N Ta Ta O O O O Ta Ta N N N N Ta Ta O O O O Ta Ta N N N N Ta Ta O O O O Ta Ta N N N N Ta Ta O O O Mo O O Mo O O Mo O O Mo O O Mo O O Mo O O Mo O O Mo O O Mo O O Mo O", "substrate_atoms": 48, "positions_from_the_learned_potential_A": [[1.17, 0.21, 6.57], [1.35, 2.8, 6.57], [0.36, 3.99, 7.72], [2.16, 1.4, 7.72], [3.77, 0.17, 8.31], [3.78, 2.76, 8.31], [1.29, 0.06, 9.06], [1.22, 2.64, 9.06], [4.75, 1.4, 9.68], [2.79, 3.99, 9.67], [4.15, 4.88, 10.8], [3.4, 2.29, 10.8], [0.86, 1.37, 11.45], [1.66, 3.96, 11.45], [0.22, 4.83, 12.56], [2.29, 2.24, 12.56], [3.74, 1.0, 13.29], [3.81, 3.58, 13.29], [1.29, 0.89, 13.85], [1.23, 3.47, 13.85], [4.81, 2.23, 14.58], [2.74, 4.81, 14.58], [4.17, 0.5, 15.7], [3.38, 3.08, 15.7], [0.86, 2.21, 16.32], [1.65, 4.8, 16.32], [0.22, 0.48, 17.45], [2.29, 3.06, 17.45], [3.74, 1.82, 18.18], [3.81, 4.41, 18.18], [1.29, 1.71, 18.74], [1.23, 4.3, 18.74], [4.81, 3.05, 19.47], [2.74, 0.46, 19.47], [4.16, 1.34, 20.6], [3.39, 3.92, 20.6], [0.88, 3.02, 21.2], [1.66, 0.44, 21.22], [0.23, 1.31, 22.33], [2.28, 3.89, 22.33], [3.76, 2.66, 23.09], [3.81, 0.05, 23.08], [1.25, 2.55, 23.62], [1.24, 5.13, 23.62], [4.78, 3.91, 24.42], [2.74, 1.3, 24.31], [3.66, 2.56, 25.61], [3.61, 5.08, 25.59], [2.48, 1.24, 38.23], [2.33, 5.12, 36.84], [1.14, 1.24, 35.96], [3.75, 5.12, 35.65], [4.8, 1.24, 34.43], [0.87, 5.12, 33.39], [3.39, 1.24, 33.15], [2.31, 5.12, 32.01], [1.21, 1.25, 30.92], [3.77, 5.13, 30.63], [4.81, 1.34, 29.56], [0.86, 5.12, 28.53], [3.38, 1.26, 28.15], [2.26, 5.03, 27.18], [1.49, 1.25, 25.99], [2.48, 3.83, 38.23], [2.33, 2.53, 36.84], [1.14, 3.83, 35.96], [3.75, 2.53, 35.65], [4.8, 3.83, 34.43], [0.87, 2.53, 33.39], [3.39, 3.83, 33.15], [2.31, 2.54, 32.01], [1.22, 3.82, 30.93], [3.7, 2.53, 30.69], [4.84, 3.74, 29.61], [0.92, 2.54, 28.45], [3.44, 3.84, 28.2], [2.3, 2.67, 27.12], [1.11, 3.86, 26.07]], "relaxed_positions_A": [[1.17, 0.21, 6.57], [1.35, 2.8, 6.57], [0.36, 3.99, 7.72], [2.16, 1.4, 7.72], [3.77, 0.17, 8.31], [3.78, 2.76, 8.31], [1.29, 0.06, 9.06], [1.22, 2.64, 9.06], [4.75, 1.4, 9.68], [2.79, 3.99, 9.67], [4.15, 4.88, 10.8], [3.4, 2.29, 10.8], [0.86, 1.37, 11.45], [1.66, 3.96, 11.45], [0.22, 4.83, 12.56], [2.29, 2.24, 12.56], [3.74, 1.0, 13.29], [3.81, 3.58, 13.29], [1.29, 0.89, 13.85], [1.23, 3.47, 13.85], [4.81, 2.23, 14.58], [2.74, 4.81, 14.58], [4.17, 0.5, 15.7], [3.38, 3.08, 15.7], [0.86, 2.21, 16.32], [1.65, 4.8, 16.32], [0.22, 0.48, 17.45], [2.29, 3.06, 17.45], [3.74, 1.82, 18.18], [3.81, 4.41, 18.18], [1.29, 1.71, 18.74], [1.23, 4.3, 18.74], [4.81, 3.05, 19.47], [2.74, 0.46, 19.47], [4.16, 1.33, 20.6], [3.39, 3.91, 20.6], [0.88, 3.03, 21.2], [1.66, 0.44, 21.21], [0.23, 1.31, 22.33], [2.28, 3.89, 22.34], [3.77, 2.65, 23.09], [3.82, 0.05, 23.08], [1.26, 2.56, 23.61], [1.24, 5.14, 23.61], [4.8, 3.9, 24.43], [2.73, 1.3, 24.31], [3.65, 2.57, 25.61], [3.61, 5.09, 25.6], [2.47, 1.23, 38.2], [2.33, 5.11, 36.81], [1.13, 1.23, 35.94], [3.74, 5.11, 35.62], [4.8, 1.23, 34.41], [0.87, 5.1, 33.36], [3.38, 1.23, 33.12], [2.3, 5.11, 31.99], [1.2, 1.24, 30.91], [3.75, 5.11, 30.63], [4.8, 1.32, 29.52], [0.85, 5.1, 28.52], [3.36, 1.27, 28.14], [2.26, 5.02, 27.15], [1.46, 1.25, 25.98], [2.47, 3.81, 38.2], [2.33, 2.52, 36.81], [1.13, 3.81, 35.94], [3.74, 2.52, 35.62], [4.8, 3.81, 34.41], [0.87, 2.52, 33.36], [3.38, 3.81, 33.12], [2.3, 2.52, 31.99], [1.21, 3.81, 30.92], [3.7, 2.52, 30.68], [4.82, 3.73, 29.57], [0.91, 2.53, 28.44], [3.43, 3.84, 28.22], [2.29, 2.67, 27.1], [1.07, 3.86, 26.02]], "largest_force_eV_per_A": 0.011}, "run_times": ["structure search with the learned potential PET-MAD and D3 (78 atoms): 105 s on 16 vCPUs (Intel Xeon).", "r²SCAN+rVV10 potentials and edges of a bulk crystal in our DFT code (12 atoms): 6 s on 16 vCPUs (AMD EPYC).", "HSE06 band edges of a bulk crystal in our DFT code (12 atoms): 8 s on 16 vCPUs (AMD EPYC).", "r²SCAN+rVV10 relaxation of a slab in our DFT code, 3 runs (30 to 78 atoms): 76 to 339 s each on 16 vCPUs (Intel Xeon).", "r²SCAN+rVV10 single point of a slab in our DFT code, 3 runs (30 to 78 atoms): 34 to 197 s each on 16 vCPUs (Intel Xeon)."]}